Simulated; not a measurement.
{"reaction": "Ru(tmm)(CO)2 + Si(OOH)(OSiH3)3 → RuH(OOSi(OSiH3)3)(tmm)(CO)2", "site": "Si(OOH)(OSiH3)3 stands for a hydroperoxide. The surface is silica.", "fragment": "Ru(tmm)(CO)2 is a fragment of the precursor Ru(tmm)(CO)3, and the cost of making it is left out.", "what": "Oxidative addition. It breaks H–O, and makes Ru–H and Ru–O.", "abbreviations": {"tmm": "trimethylenemethane, C4H6"}, "about": "In area-selective deposition, unwanted growth often starts at a few sites or flaws of the surface that should stay bare. This is one first reaction at such a site, of a precursor, a fragment of one, an inhibitor, a co-reactant or a by-product. The second reactant is a small molecule that stands for one site of a surface, and its other groups only cap the bonds that would go on into the solid. It's free in the gas, so it lacks the solid's stiffness, crowding and neighbouring sites, and a cap that bends round and binds can set a value or a trend. Each molecule is taken as a monomer, though some dimerise, as many of Al's do. The entropies and rates are those of two free molecules, so they don't give a chance of sticking to a surface. The reaction was listed by rule, so the same pair may react faster in another way, and its molecules may never have been made. A complex may be held by a cap, and needn't be the lowest. Formulas show which atoms were joined at the start, and no multiple bonds.", "method": {"program": "PySCF 2.15.1, in Gaussian basis sets with density fitting. Elements beyond Kr have scalar-relativistic core potentials, and lighter ones no relativity.", "search": "The learned potential OrbMol-v2 searched each molecule's shapes, conformers and spins. It sought the path from random guesses with the bonds half made, and by drawing the free molecules together, and followed each saddle down on both sides. Isomers of one complex are taken to interconvert freely.", "structures": "The lowest few forms of each molecule and the lowest path's saddles were relaxed in ωB97X-D3(BJ), in def2-TZVP with def2-SVP on C and H. So were that path's intermediates, and the reactants' complex and the deepest one where the potential binds them by over 34 kJ/mol, in one whole spin. That functional also gave the harmonic vibrations (by finite differences), the dipoles, the Mayer bond orders and the Hirshfeld charges, whose free atoms are spherical, spin-restricted Hartree–Fock ones.", "energies": "Single points on those structures in def2-TZVPD, with no counterpoise correction. ωB97M-V is the main method, and each molecule has the spin that is lowest in it. Open shells are unrestricted, and so is a singlet saddle, pair's complex or molecule with a partly filled d shell, where ωB97X-D3(BJ) finds that lower. Those states were tested for stability only in that functional, from which the others start. The d⁰ molecules of Cr, Ru and Os were tested too, unless a doubt says otherwise, but are taken as open shells only where all four functionals prefer that by 8 kJ/mol or more, since exact exchange favours it. Other singlet molecules are restricted and untested. r²SCAN has no exact exchange, and usually puts barriers too low. Spin–orbit coupling is left out, but for the levels of free O, OH and halogen atoms, which are from separate first-order PBE0 runs in our DFT code.", "thermal_terms": "Ideal gases at 1 bar, of rigid rotors with unscaled harmonic vibrations, each in one conformer. The entropy of modes under about 100 cm⁻¹ is damped by Grimme's formula. All the methods share these terms.", "rates": "Transition-state theory from the free reactants over each saddle, with Eckart's tunnelling. That is in series with their meeting, as hard spheres 5 Å across, and with the products' parting, by detailed balance with such a meeting (or for a single product, with its falling apart at kT/h). They're forward rates, in the limit of high pressure, with any complex in a steady state. An error of 10 kJ/mol changes one eightfold at 300 °C. The shared entropies' error can be tenfold too, and isn't in the spread."}, "known_errors": ["Against measurements on small molecules, ωB97M-V missed three of our five marks. Its reaction enthalpies are off by 7 kJ/mol on average (8%) in 27 cases with no transition metal, which passed, and by 20 (24%) in 14 with one, which missed. Its 16 rates of abstraction are off threefold on average, which passed. Its 12 other rates are off twentyfold, and their changes between like cases by 106%, which missed. The worst are its only two of transition metals: Ti(NMe2)4 with NH3 is ten million times too slow, for no known reason, and Fe(CO)4 with H2, which changes spin, 20,000 times too fast. Its 20 activation energies are off by 7 kJ/mol (42%), which missed. In that order CCSD(T), which lacks that Ti case, is off by 6%, 16%, elevenfold, eightfold and 21%. Four more cases have no calculated rate. Nearly all the rates are of silanes and germanes, and none is of Mo, W, Ru, Rh or Ir, nor of an exchange between centres, a silylation, an addition to an oxo or a transfer of O.", "In 47 random cases with a rate, most of them small, a separate search from other random starts gave one over ten times higher in 1 (2%), by 300,000 times, and over ten times lower in 2.", "DFT refines only the potential's lowest saddle for a stage, unless that fails. ", "No site's model was checked against a measurement on a surface. So a small difference between two sites may be chance."], "molecules": {"Ru(tmm)(CO)2": {"spin": "singlet", "charges_e": ["Ru +0.34"], "dipole_D": 1.52, "symmetry_number": 1}, "Si(OOH)(OSiH3)3": {"spin": "singlet", "reacting_bonds": ["H–O 0.97 Å, order 0.96"], "dipole_D": 1.13, "symmetry_number": 1}, "RuH(OOSi(OSiH3)3)(tmm)(CO)2": {"spin": "singlet", "reacting_bonds": ["Ru–H 1.64 Å, order 0.60", "Ru–O 2.05 Å, order 0.52"], "charges_e": ["Ru +0.41"], "dipole_D": 5.32, "symmetry_number": 1}}, "the_parted_bond_in_the_product": "H–O 2.37 Å, order 0.03", "reaction_enthalpy_at_298_K_kJ_mol": {"ωB97M-V": 13.7, "PW6B95-D3(BJ)": 17.3, "PBE0-D3(BJ)": 14.2, "r²SCAN-D4": -9.8, "range": "27.1 kJ/mol, 197% of their mean size", "signs": "differ"}, "of_which_zero_point_kJ_mol": -2.8, "reaction_entropy_at_298_K_J_mol_K": -221.1, "ωB97M-V_reaction_free_energy_at_1_bar_kJ_mol": {"100 °C": 96.6, "200 °C": 119.3, "300 °C": 141.7, "400 °C": 163.9}, "paths": [{"whole_spin": "singlet", "tries": 300, "path": "The lowest found. A lower one may exist.", "stages": [{"saddle_between": "the reactants' complex and the product, by descents on the potential, whose saddle is like this one", "imaginary_mode_cm-1": "953i", "enthalpy_over_the_free_reactants_at_298_K_kJ_mol": {"ωB97M-V": 52.0, "PW6B95-D3(BJ)": 56.5, "PBE0-D3(BJ)": 48.0, "r²SCAN-D4": 24.1, "range": "32.4 kJ/mol, 72% of their mean size", "signs": "agree"}, "of_which_zero_point_kJ_mol": -9.3, "entropy_at_298_K_J_mol_K": -207.6, "parting": ["H–O 1.55 Å, order 0.21"], "forming": ["Ru–H 1.61 Å, order 0.55", "Ru–O 2.13 Å, order 0.43"], "other_bonds_between_the_two": ["C–H 1.88 Å, order 0.14"], "charge_on_the_first_reactants_atoms_e": 0.26, "structure_Å": "Ru 0.00 0.00 0.00; C -0.55 -0.79 -1.97; H 0.27 -1.36 -2.42; H -1.55 -1.24 -2.04; C -0.45 0.64 -1.91; C 0.86 1.16 -1.66; H 1.73 0.62 -2.06; H 0.98 2.23 -1.49; C -1.44 1.25 -1.05; H -1.36 2.32 -0.84; H -2.46 0.86 -1.08; C 0.60 1.17 1.43; O 0.93 1.87 2.26; C -1.43 -0.77 0.97; O -2.34 -1.20 1.51; O 1.71 -1.27 0.03; H 0.33 -1.41 0.70; O 2.73 -0.78 0.93; Si 2.76 -2.03 2.02; O 3.98 -1.73 3.03; Si 5.62 -1.62 2.97; H 6.02 -0.21 3.18; H 6.11 -2.08 1.65; H 6.20 -2.47 4.04; O 1.37 -2.06 2.85; Si 0.80 -1.37 4.23; H -0.52 -0.77 3.94; H 1.73 -0.31 4.70; H 0.65 -2.41 5.28; O 2.97 -3.45 1.27; Si 2.24 -4.15 -0.03; H 2.79 -3.63 -1.30; H 0.77 -3.97 0.01; H 2.54 -5.60 0.06"}], "lowest_complexes_found": [{"what": "the reactants' complex", "enthalpy_over_the_free_reactants_at_298_K_kJ_mol": {"ωB97M-V": -140.1, "PW6B95-D3(BJ)": -129.3, "PBE0-D3(BJ)": -142.9, "r²SCAN-D4": -138.1, "range": "13.6 kJ/mol, 10% of their mean size", "signs": "agree"}, "entropy_at_298_K_J_mol_K": -222.9, "parting": ["H–O 0.97 Å, order 0.96"], "forming": ["Ru–H 4.38 Å, order 0.00", "Ru–O 4.78 Å, order 0.00"], "other_bonds_between_the_two": ["Ru–Si 2.42 Å, order 0.66", "Ru–H 1.64 Å, order 0.51", "C–Si 2.84 Å, order 0.15"], "charge_on_the_first_reactants_atoms_e": 0.17}]}], "rates": {"°C": [100, 200, 300, 400], "log10_rate_constant_cm3_per_molecule_and_s": {"ωB97M-V": [-24.4, -22.9, -21.9, -21.1], "PW6B95-D3(BJ)": [-25.0, -23.4, -22.3, -21.5], "PBE0-D3(BJ)": [-23.8, -22.4, -21.5, -20.8], "r²SCAN-D4": [-20.5, -19.8, -19.3, -19.0], "range": [4.5, 3.6, 3.0, 2.5]}, "ωB97M-V_log10_chance_per_collision": [-14.7, -13.3, -12.3, -11.6], "ωB97M-V_limited_at_300_°C_by": "a saddle", "ωB97M-V_tunnelling_factor_at_the_highest_saddle": [1.9, 1.5, 1.3, 1.2]}, "doubts": ["Some of these results are doubtful; see the notes after them."], "notes_on_the_results": {"doubts": ["The pair has a bound form at -140 kJ/mol in ωB97M-V, far under both the free reactants and the products. Unless only a cap holds that, the molecule may stay on the site instead, or react in another way.", "In ωB97X-D3(BJ) RuH(OOSi(OSiH3)3)(tmm)(CO)2 has a singlet form at least 179 kJ/mol lower, in which a new C–H bond has formed and a ligand has left the Ru, so it may not last."]}, "run_times": ["search over shapes, conformers and spins, with the learned potential OrbMol-v2, 2 runs (15 to 19 atoms): 71 to 123 s each on 4 vCPUs (AMD EPYC).", "ωB97X-D3(BJ) relaxations and vibrations, and single points in four functionals, in PySCF (15 atoms): 1,134 s on 8 vCPUs (AMD EPYC).", "ωB97X-D3(BJ) relaxations and vibrations, and single points in four functionals, in PySCF (19 atoms): 965 s on 16 vCPUs (AMD EPYC).", "search over shapes, conformers and spins, with the learned potential OrbMol-v2 (34 atoms): 307 s on 16 vCPUs (Intel Xeon).", "ωB97X-D3(BJ) relaxations and vibrations, and single points in four functionals, in PySCF (34 atoms): 17,158 s on 32 vCPUs (AMD EPYC).", "search for a reaction's path, with the learned potential OrbMol-v2, 3 runs (34 atoms): 1,689 to 2,970 s each on 16 vCPUs (AMD EPYC).", "ωB97X-D3(BJ) saddle search and vibrations, and single points in four functionals, in PySCF (34 atoms): 8,060 s on 32 vCPUs (AMD EPYC).", "ωB97X-D3(BJ) relaxation of a complex, its vibrations, and single points in four functionals, in PySCF (34 atoms): 10,817 s on 32 vCPUs (Intel Xeon)."]}